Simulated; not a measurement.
{"film": "amorphous In–Ga oxide (In:Ga = 2:1)", "defect": "one H in an oxygen vacancy", "series": "Single H atoms in oxygen vacancies in amorphous In–Ga oxide (In:Ga = 2:1), from site to site", "method": "Plane-wave PAW DFT in our DFT code, at the one k-point (¼, ¼, ¼) and at the film's own fixed lattice. r²SCAN found the structures, with the middle of a smooth cutoff at 330 eV in the searches and then at 540 eV. HSE06, DD-PBE0 and HISS are single points at those structures, at 510 eV. DD-PBE0 has 1/ε∞ = 0.259 of exact exchange, by the film's calculated ε∞, and HISS is a double range-separated hybrid. An even number of electrons was relaxed without spin, and then tested for a lower magnetic state in r²SCAN, but in the hybrids only at saddles with a narrow gap. \"HSE06, relaxed\" is no single point, but has each structure converged again in HSE06. At each charge DFT relaxed starting structures about the site, and for a full shell that stayed there a learned potential proposed more. The lowest form at the site was taken, which needn't be the lowest in the cell. Where hops were searched, it then settled, step by step, into any lower minimum that it reaches with its electrons kept, either over less than 0.2 eV or, if that minimum is no hop away, by a way no higher than its lowest hop. Values are for the settled form unless they say otherwise. Only forms with the H on metal were searched, and a hydroxyl beside trapped electrons may lie lower. Further electrons count as the defect's if a metal within 4.2 Å of the H has a good share of them, so their trap may be a new bond beside it. Some starts at −1 moved metals or an O by 1 to 3 Å to make room for one, and how fast such a form arises is unknown. The learned potential followed up only the first round of those starts, and only where that gave a new or lower form. A hop moves an O or H by over 1.5 Å to another site, or changes what an H is bonded to. It keeps any trapped electrons at every minimum and saddle on its way, and in r²SCAN has a barrier back of at least 0.15 eV. Its barrier is r²SCAN's highest saddle over the start, with no zero-point energy or correction for images. Where it has several, those within 0.1 eV of that one were tested too, and some lower ones, as where its prefactor is large. Its rate adds the waiting time over any of them that lengthens the wait by a quarter or more in some method. An untested one may still be the slowest. A rate is along that one way, and counts no time in any minimum but the start. A hop's end may fall further. A single hop may be undone, so these aren't the activation energies of diffusion. Climbing-image nudged elastic bands (NEBs) ran towards the likeliest neighbouring minima. A saddle was sought at each hump, and any that converged was relaxed down both sides, until saddles, or NEBs with no hump, joined the two ends, or a few rounds had run. The lowest hops found are given, with each sort of end in turn. Rates are from harmonic transition-state theory with quantum modes and no thermal expansion, times Skodje and Truhlar's tunnelling factor for a parabolic barrier. A prefactor is one saddle's rate divided by exp(−barrier/kT), so it includes the zero-point energy, which the barrier leaves out. Every method's rate has r²SCAN's prefactor, in which any other mode within 15 cm⁻¹ of zero counts as 15. The modes are the whole cell's, at the lower cutoff. Structures and charges are r²SCAN's. In, Ga and Zn count as bonded to O within 2.65, 2.35 and 2.5 Å, and to H within 2.45, 2.2 and 2.25. A bond to O is broken or made if it passes that by 0.15 Å on both sides. Coordinates are in Å from the O, the vacant site, the H or the middle of two H.", "film's_making": "The film is modelled by 8 cubic, periodic and stoichiometric cells of 180 atoms, with no surface and no hydrogen of their own. A learned potential cooled each from a melt, at 10 K/ps from 1,900 to 700 K, at no pressure. r²SCAN relaxed the cells to zero pressure, though a cube keeps a shear stress of about 1 GPa, and aged them: it put a vacancy (neutral, and +2) or a proton at each O, or a hydride beside each metal atom, relaxed, undid that and relaxed again, and kept any form that was over 0.04 eV lower with no O–O or metal–metal bond. A wider search can still find lower ones. A sputtered or ALD film isn't made so, and its structure may differ.", "known_errors": "At 34 sites r²SCAN's search was repeated with twice the effort and another seed. Of their 50 lowest barriers, 37 stayed within 0.05 eV. The rest moved by a median of 24%, and three several-fold, mostly as the defect began in another form. At the full cutoff and with opposite finite differences, 12 hops' r²SCAN prefactors moved by 0.08 of a decade (root mean square; 20%), but the harmonic approximation itself wasn't tested. Converged again in cells eight times as large, in r²SCAN at the lower cutoff, 61 barriers moved by 0.10 eV (root mean square; 12% of their mean), and most where the defect rearranges the film widely. Nine more had saddles whose filled level lay over r²SCAN's conduction edge or within 0.3 eV of it, and at least four of those ionised. Even with their electrons kept at the defect, the nine fell by 25% on average (17% in HSE06 at those structures), and two by over 75%. At the same structures, 31 r²SCAN barriers differed in VASP by 0.05 eV (root mean square; 6%). Against the RPA at the same structures, 36 barriers of defects with H were on average 12% lower in r²SCAN, and 7 to 8% in HSE06 and DD-PBE0, while HISS's scattered by 12%. For 24 of bare vacancies, the root mean square difference was 5% in HSE06 and DD-PBE0, 10% in r²SCAN and 14% in HISS.", "lab_check": "We found no measured barrier or rate that is known to be this defect's, so these values are unchecked. Models of films' anneals and transistors' drift that were built on like calculations have missed their tests against measurements.", "cell": {"atoms": "In48 Ga24 O108", "side_Å": 13.21, "film's_density_g/cm³": 6.44}, "site": "cell 7, site 137 (In4), an O that was chosen at random, apart from its cell's others", "charges": [{"charge": "+1", "start": {"vacant_O_site_in_the_perfect_film": {"its_metals_(and_how_many_O_each_has)": "In at 2.12 Å (5 O), In at 2.15 Å (6 O), In at 2.24 Å (6 O), In at 2.26 Å (6 O)", "Bader_charge_e": -1.28, "electron's_potential_energy_over_the_mean_at_O_eV": -0.06}, "hydrogen_is": "H on metal", "hydrogen": [{"nearest_O_Å": 2.568, "its_metals": "In at 1.99 Å (4 O), In at 2.11 Å (5 O), In at 2.31 Å (5 O)", "Bader_charge_e": -0.48}]}, "search": "36 relaxations at neighbouring places, 22 NEBs and 27 saddles", "hops": [{"hop": "from H on metal to a hydroxyl", "saddles_on_the_way": 1, "H_moves_Å": [1.94], "film's_change": {"furthest_move": "O by 0.63 Å", "move_over_0.5_Å": "1 O", "bonds_made": "2 In–O"}, "saddle": {"its_unstable_mode_moves_most": "H", "hydrogen": [{"nearest_O_Å": 1.494, "its_metals": "In at 1.98 Å (4 O)", "Bader_charge_e": -0.12}], "atoms_within_3.5_Å_of_the_moving_H_xyz": "H 0.00 0.00 0.00; O -0.94 -1.16 -0.01; In -0.18 1.83 0.72; In 1.72 -1.01 1.43; O -1.51 0.49 2.00; O -1.46 0.90 -1.94; Ga -1.84 -0.86 -1.60; In 1.61 -0.66 -1.92; O 1.66 -2.11 -0.44; O -0.34 -1.75 -2.42; In -1.81 -1.65 1.89; O 0.23 -2.09 2.32; O 2.84 0.87 1.02; In -0.20 -3.19 -0.50", "imaginary_wavenumber_cm⁻¹": 1204}, "end": {"hydrogen_is": "a hydroxyl", "hydrogen": [{"nearest_O_Å": 0.977, "next_O_Å": 2.29, "between_those_O_Å": 2.6, "nearest_O's_metals": "Ga at 1.89 Å (4 O), In at 2.18 Å (6 O), In at 2.33 Å (7 O)", "Bader_charge_e": 0.51}], "trapped_electrons": {"of_the_highest_filled_level": "In with 4 O has 18% (and gains 0.68 e), In with 5 O has 6% (and gains 0.23 e)", "closest_of_those_metals": "In–In at 3.95 Å, against 4.17 in the perfect film"}}, "end_over_the_start_eV": {"r²SCAN": 0.08, "HSE06": 0.0, "DD-PBE0": 0.01, "HISS": 0.09, "HSE06, relaxed": 0.0}, "barrier_eV": {"r²SCAN": 0.99, "HSE06": 0.99, "DD-PBE0": 1.0, "HISS": 1.11, "HSE06, relaxed": 1.0}, "barrier's_range_across_methods": {"eV": 0.12, "percent_of_their_mean": 12}, "zero-point_change_eV": -0.03, "rates": {"100 °C": {"prefactor_THz": 38.0, "log10_of_the_rate_per_second": {"r²SCAN": 0.3, "HSE06": 0.2, "DD-PBE0": 0.0, "HISS": -1.4, "HSE06, relaxed": 0.1}, "range_in_decades": 1.7, "H's_rate_over_D's": 2.9}, "250 °C": {"prefactor_THz": 19.0, "log10_of_the_rate_per_second": {"r²SCAN": 3.8, "HSE06": 3.7, "DD-PBE0": 3.6, "HISS": 2.6, "HSE06, relaxed": 3.7}, "range_in_decades": 1.2, "H's_rate_over_D's": 1.9}, "400 °C": {"prefactor_THz": 15.0, "log10_of_the_rate_per_second": {"r²SCAN": 5.8, "HSE06": 5.8, "DD-PBE0": 5.7, "HISS": 4.9, "HSE06, relaxed": 5.7}, "range_in_decades": 0.9, "H's_rate_over_D's": 1.6}}}, {"hop": "from H on metal to a hydroxyl", "saddles_on_the_way": 1, "H_moves_Å": [1.66], "film's_change": {"furthest_move": "In by 0.33 Å", "bonds_made": "1 In–O"}, "saddle": {"its_unstable_mode_moves_most": "H", "hydrogen": [{"nearest_O_Å": 1.383, "next_O_Å": 2.86, "between_those_O_Å": 3.02, "nearest_O's_metals": "Ga at 1.88 Å (4 O), In at 2.09 Å (4 O), In at 2.23 Å (6 O)", "its_metals": "In at 1.96 Å (4 O)", "Bader_charge_e": -0.01}], "atoms_within_3.5_Å_of_the_moving_H_xyz": "H 0.00 0.00 0.00; O -1.07 -0.22 -0.85; In 0.15 0.92 1.73; Ga -1.52 -2.01 -0.54; In 1.95 -1.63 -0.93; In -0.31 0.28 -2.74; O -0.75 -2.57 1.01; O -1.90 1.69 1.64; O 0.01 -2.72 -1.46; In -2.88 1.04 -0.49; O 1.55 -0.58 -2.67; O -1.11 -0.58 2.94; In 2.91 1.28 0.50; O 1.50 2.54 1.40; O 0.01 2.29 -2.38; O -3.34 -0.47 0.84", "imaginary_wavenumber_cm⁻¹": 1236}, "end": {"hydrogen_is": "a hydroxyl", "hydrogen": [{"nearest_O_Å": 1.002, "next_O_Å": 2.81, "between_those_O_Å": 3.03, "nearest_O's_metals": "Ga at 1.93 Å (4 O), In at 2.18 Å (5 O), In at 2.29 Å (6 O)", "Bader_charge_e": 0.48}], "trapped_electrons": {"of_the_highest_filled_level": "In with 4 O has 17% (and gains 0.71 e), In with 5 O has 5% (and gains 0.20 e)", "closest_of_those_metals": "In–In at 4.03 Å, against 4.17 in the perfect film"}}, "end_over_the_start_eV": {"r²SCAN": 0.64, "HSE06": 0.62, "DD-PBE0": 0.64, "HISS": 0.81, "HSE06, relaxed": 0.63}, "barrier_eV": {"r²SCAN": 1.04, "HSE06": 1.08, "DD-PBE0": 1.1, "HISS": 1.28, "HSE06, relaxed": 1.09}, "barrier's_range_across_methods": {"eV": 0.23, "percent_of_their_mean": 21}, "zero-point_change_eV": -0.05, "rates": {"100 °C": {"prefactor_THz": 130.0, "log10_of_the_rate_per_second": {"r²SCAN": 0.0, "HSE06": -0.5, "DD-PBE0": -0.8, "HISS": -3.1, "HSE06, relaxed": -0.6}, "range_in_decades": 3.2, "H's_rate_over_D's": 2.9}, "250 °C": {"prefactor_THz": 57.0, "log10_of_the_rate_per_second": {"r²SCAN": 3.7, "HSE06": 3.3, "DD-PBE0": 3.1, "HISS": 1.5, "HSE06, relaxed": 3.2}, "range_in_decades": 2.3, "H's_rate_over_D's": 1.9}, "400 °C": {"prefactor_THz": 43.0, "log10_of_the_rate_per_second": {"r²SCAN": 5.8, "HSE06": 5.5, "DD-PBE0": 5.4, "HISS": 4.1, "HSE06, relaxed": 5.5}, "range_in_decades": 1.7, "H's_rate_over_D's": 1.6}}}, {"hop": "from H on metal to a hydroxyl", "saddles_on_the_way": 1, "H_moves_Å": [2.01], "film's_change": {"furthest_move": "O by 0.50 Å", "bonds_broken": "1 In–O and 1 Ga–O"}, "saddle": {"its_unstable_mode_moves_most": "H", "hydrogen": [{"nearest_O_Å": 1.297, "next_O_Å": 2.78, "between_those_O_Å": 2.84, "nearest_O's_metals": "Ga at 1.97 Å (4 O), In at 2.17 Å (5 O), In at 2.36 Å (6 O), In at 2.44 Å (5 O)", "Bader_charge_e": -0.09}], "atoms_within_3.5_Å_of_the_moving_H_xyz": "H 0.00 0.00 0.00; O 1.09 0.24 0.65; In -0.06 -1.84 1.20; In 0.97 1.79 -0.86; In -1.92 1.12 0.34; In -0.11 -1.17 -2.12; O 1.83 0.18 -2.09; O -0.64 2.79 0.02; O -0.01 -2.78 -0.72; Ga 2.76 -0.69 1.13; O -1.25 1.59 2.44; In 0.87 1.09 2.85; O 0.16 -0.84 3.11; O 1.94 -2.34 1.19; O -3.11 -0.25 1.59", "imaginary_wavenumber_cm⁻¹": 1409}, "end": {"hydrogen_is": "a hydroxyl", "hydrogen": [{"nearest_O_Å": 0.985, "next_O_Å": 2.6, "between_those_O_Å": 2.82, "nearest_O's_metals": "Ga at 1.95 Å (4 O), In at 2.14 Å (5 O), In at 2.35 Å (6 O)", "Bader_charge_e": 0.42}], "trapped_electrons": {"of_the_highest_filled_level": "In with 4 O has 11% (and gains 0.41 e), In with 4 O has 8% (and gains 0.40 e)", "closest_of_those_metals": "In–In at 3.32 Å, against 3.46 in the perfect film"}}, "end_over_the_start_eV": {"r²SCAN": 1.09, "HSE06": 1.03, "DD-PBE0": 1.05, "HISS": 1.26, "HSE06, relaxed": 0.96}, "barrier_eV": {"r²SCAN": 1.54, "HSE06": 1.56, "DD-PBE0": 1.59, "HISS": 1.8, "HSE06, relaxed": 1.56}, "barrier's_range_across_methods": {"eV": 0.26, "percent_of_their_mean": 16}, "zero-point_change_eV": -0.07, "rates": {"100 °C": {"prefactor_THz": 3800.0, "log10_of_the_rate_per_second": {"r²SCAN": -5.3, "HSE06": -5.5, "DD-PBE0": -5.8, "HISS": -8.8, "HSE06, relaxed": -5.6}, "range_in_decades": 3.5, "H's_rate_over_D's": 4.0}, "250 °C": {"prefactor_THz": 1200.0, "log10_of_the_rate_per_second": {"r²SCAN": 0.2, "HSE06": 0.0, "DD-PBE0": -0.2, "HISS": -2.3, "HSE06, relaxed": 0.0}, "range_in_decades": 2.5, "H's_rate_over_D's": 2.1}, "400 °C": {"prefactor_THz": 800.0, "log10_of_the_rate_per_second": {"r²SCAN": 3.4, "HSE06": 3.2, "DD-PBE0": 3.0, "HISS": 1.4, "HSE06, relaxed": 3.2}, "range_in_decades": 1.9, "H's_rate_over_D's": 1.7}}}]}], "note_on_the_runs": "A run of rough relaxations has up to four, with the time of all and the steps of the longest.", "run_times": ["rough r²SCAN relaxations of a search, in our DFT code, 9 runs (180 atoms): 366 to 645 s each on 8 vCPUs (AMD EPYC).", "rough r²SCAN bands, with their saddles and descents, in our DFT code, 22 runs (180 atoms): 532 to 2,655 s each on 8 vCPUs (AMD EPYC).", "r²SCAN saddle search and single point, in our DFT code, 3 runs (180 atoms): 228 to 368 s each on 8 vCPUs (AMD EPYC).", "single points in HSE06, DD-PBE0, HISS, with the search for lower states, in our DFT code, 6 runs (180 atoms): 39 to 45 s each on one H200.", "HSE06 saddle search and single point, in our DFT code, 3 runs (180 atoms): 28 to 30 s each on one H200.", "r²SCAN relaxation and single point, in our DFT code, 3 runs (180 atoms): 176 to 241 s each on 8 vCPUs (AMD EPYC).", "HSE06 relaxation and single point, in our DFT code, 3 runs (180 atoms): 21 to 22 s each on one H200.", "the whole cell's rough r²SCAN force constants, by finite differences, in our DFT code, 4 runs (180 atoms): 183 to 204 s each on one H200."]}